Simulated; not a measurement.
{"formula": "ZrIr4Sn6", "space_group": "I-42m", "property": "Bader charges", "method": {"name": "r²SCAN, with Bader's analysis of the density", "program": "our DFT code", "known_error": "In our tests on over 100 crystals, our DFT code's and VASP's mean charges of an element differed by 0.01 e in the median, and by about 0.3 e at most, in perchlorates, where our DFT code's match a calculation with all the electrons."}, "notes": ["Sites are numbered by element in the order of the structure's list, and are given only where an element's atoms differ by 0.05 e or more.", "A Bader charge is not an oxidation state: in a salt it's usually smaller, and in an alloy it also counts how the atoms share the space.", "Our own script averages the atoms' charges, and gives any maximum of the density on a bond between two like atoms of a non-metal or metalloid to those atoms.", "Electrons between the atoms, as in an electride, count as an atom's unless the density has a maximum there.", "The values leave out spin–orbit coupling."], "values": {"mean_charges_e": {"Zr": 1.61, "Ir": -1.27, "Sn": 0.58}, "charges_of_unlike_sites_e": {"Sn1": 0.71, "Sn2": 0.51}, "mean_basin_volumes_Å3": {"Zr": 16.9, "Ir": 23.0, "Sn": 20.5}}, "structure": {"cell": {"a": 6.936, "c": 9.648}, "sites": [["Zr", "2a", 0, 0, 0], ["Ir", "8i", 0.1945, 0.1945, 0.4282], ["Sn", "4c", 0, 0.5, 0], ["Sn", "8i", 0.1523, 0.1523, 0.7098]], "relaxed_in": "r²SCAN", "starting_structure": "a guess, made by putting other elements into a known structure and scaling its cell"}, "ground_state": {"method": "r²SCAN", "program": "our DFT code", "energy_above_hull_meV_per_atom": 147, "magnetic_order": "none"}, "run_times": {"this_property": ["Our DFT code, r²SCAN single point with Bader charges (11 atoms, 7×7×7 k-mesh): 50 s on 4 vCPUs (AMD EPYC)."]}}